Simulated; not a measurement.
{"material": "Pnma GeS(100) on Immm LiC(011)", "family": "junctions of semiconductors and insulators", "design": {"substrate": "LiC", "film": "GeS", "fit": 1}, "method": "One abrupt interface between two stoichiometric slabs in vacuum, at 0 K, with the film strained to the substrate. Indices are on the axes of each space group's standard setting. Each crystal was relaxed beforehand in r²SCAN+rVV10 in VASP. The learned potential PET-MAD ranked its faces and endings, and with D3 chose the arrangement, and but for magnetic metals and some other magnets set the film's thinning and inner displacements and each slab's far face, which DFT holds as they are. r²SCAN+rVV10 in our DFT code (PAW, 480 eV, dipole correction) relaxed up to 6 Å on each side of the interface, and the same atoms of each slab alone, for up to three pairs of endings. The values are those of the pair with the highest work of separation less the cost of its two cuts, which is the potential's less what the bare slabs gain in DFT. Band edges are those of the unstrained bulk crystals in HSE06, plus any spin–orbit shift from r²SCAN in VASP, lined up by the atoms' potentials in each slab's middle, and followed to the interface along any field there.", "check_against_measurements": {"summary": "The valence offsets were compared with published measurements on 103 pairs, whatever face was measured, and the conduction offsets on 40, many of them derived from measured gaps. They were 0.91 and 0.93 eV off (root mean square). Half of the valence offsets were within 0.38 eV, but 19 missed by over 1 eV, and the worst by 3.9 eV. Sorted afterwards, those with a face that is said to be made neutral by a partly filled plane, or with a warning of a field, did no better than predicting no change, and those with a gap of over 6 eV were about 1.2 eV off. The work and the dipole are unchecked. About a fifth of the library was added after this comparison: most of its magnets, ordered alloys and semimetals, every crystal of over 24 atoms, and those with Pr, Nd or a noble gas.", "properties": {"valence offset": {"bar": "missed, with a mean error in a change of 0.92 eV, against a bar of 0.35 and 1.76 for predicting no change", "least_change_taken_as_resolved": "0.95 eV"}, "conduction offset": {"bar": "missed, with a mean error in a change of 0.70 eV, against a bar of 0.35 and 1.42 for predicting no change", "least_change_taken_as_resolved": "0.95 eV"}}}, "known_limit": "Our DFT code often warns that a k-mesh, which is shifted off Γ, lacks the crystal's symmetry. For 107 bulk crystals with that warning, the HSE06 gaps were within 0.1 eV of VASP's. Its effect on the slabs is untested.", "warnings": ["Nothing tests how far the two crystals would react in time, or whether this interface could be grown. Other faces, endings or oxygen contents can give very different values."], "substrate": {"formula": "LiC", "space_group": "Immm", "lattice_lengths_A": [3.582, 4.812, 5.329], "face": "(011)", "cells_in_the_ending": 1, "outer_planes_before_relaxing": "Li, C at 0.5 Å, C at 1.4 Å, Li at 1.9 Å", "on_the_relaxed_bare_face": "each element's outermost atom lies at a depth of 0.0 Å for Li and 0.4 Å for C", "hse06_gap_eV": 4.64, "r2scan_rvv10_gap_without_spin_orbit_coupling_eV": 3.68, "spin_orbit_coupling_included": false, "bare_ionisation_energy_eV": 6.16, "bare_electron_affinity_eV": 1.52}, "film": {"formula": "GeS", "space_group": "Pnma", "lattice_lengths_A": [10.519, 3.602, 4.409], "face": "(100)", "cells_in_the_ending": 1, "outer_planes_before_relaxing": "GeS, GeS at 2.5 Å", "on_the_relaxed_bare_face": "each element's outermost atom lies at a depth of 0.0 Å for Ge and 0.3 Å for S", "note": "The lattice lengths are the unstrained crystal's, and the bare levels the strained film's.", "hse06_gap_eV": 1.69, "r2scan_rvv10_gap_without_spin_orbit_coupling_eV": 1.3, "spin_orbit_coupling_included": true, "bare_ionisation_energy_eV": 5.19, "bare_electron_affinity_eV": 3.5}, "fit": "4 cells of GeS(100) on 5 of LiC(011), with [010] along [01-1], in 64.3 Å² and 200 atoms; the film is strained by +1.5% and −0.3% in the plane and −0.1% along its normal", "values": {"valence_offset_eV": 1.99, "conduction_offset_eV": -0.96, "work_of_separation_J_per_m2": 0.36, "shortest_distance_across_A": 2.18, "interface_dipole_eV": 1.01, "alignment": "straddling (type I), with the lower conduction edge in GeS and the higher valence edge in GeS"}, "standard_errors": {}, "definitions": {"valence_offset_eV": "The film's valence edge less the substrate's.", "conduction_offset_eV": "The film's conduction edge less the substrate's.", "work_of_separation_J_per_m2": "The energy to part the interface into two relaxed slabs, with the film still strained.", "shortest_distance_across_A": "The shortest distance between an atom of the substrate and one of the film.", "interface_dipole_eV": "How far joining raises the film's levels against the substrate's, from where a common vacuum level puts them."}, "search": ["the learned potential PET-MAD, with D3's dispersion, relaxed 32 placings, and has a work of separation of 0.40 J/m² for this one", "LiC ends, before relaxing and in one cell of its face, in Li, C at 0.5 Å, C at 1.4 Å, Li at 1.9 Å", "GeS ends, before relaxing and in one cell of its face, in GeS, GeS at 2.5 Å"], "other_endings": [], "bonding": "shortest distance across 2.18 Å (Ge–C, the film's atom first); contacts within 1.17 times their covalent radii and 0.7 Å of both atoms' shortest: Ge–C 1.6 per nm² at 2.18 Å, S–Li 4.7 per nm² at 2.61–2.67 Å", "structure": {"cell_A": [[0.0, 7.18, 0.0], [-8.954, -3.59, 0.0], [0.0, 0.0, 60.48]], "symbols": "Li C C Li Li C C Li Li C C Li Li C C Li Li C C Li Li C C Li Li C C Li Li C C Li Li C C Li Li C C Li Li C C Li Li C C Li Li C C Li Li C C Li Li C C Li Li C C Li Li C C Li Li C C Li Li C C Li Li C C Li Li C C Li Li C C Li Li C C Li Li C C Li Li C C Li Li C C Li Li C C Li Li C C Li Li C C Li Li C C Li Ge S S Ge Ge S S Ge Ge S S Ge Ge S S Ge Ge S S Ge Ge S S Ge Ge S S Ge Ge S S Ge Ge S S Ge Ge S S Ge Ge S S Ge Ge S S Ge Ge S S Ge Ge S S Ge Ge S S Ge Ge S S Ge Ge S S Ge Ge S S Ge Ge S S Ge Ge S S Ge", "substrate_atoms": 120, "positions_from_the_learned_potential_A": [[-7.16, 1.25, 7.36], [-7.16, 3.34, 7.74], [-5.37, 0.63, 8.62], [-5.37, 2.77, 9.1], [-5.37, 0.87, 10.81], [-5.38, 3.02, 11.29], [-7.16, 0.27, 12.21], [-7.16, 2.41, 12.68], [-7.16, 0.51, 14.39], [-7.16, 2.65, 14.86], [-7.16, 3.49, 15.79], [-5.37, 2.04, 16.25], [-5.37, 0.15, 17.96], [-5.37, 2.29, 18.43], [-5.37, 3.13, 19.36], [-7.16, 1.68, 19.82], [-5.37, 3.37, 21.53], [-7.16, 1.92, 22.0], [-7.17, 2.77, 22.91], [-5.37, 1.3, 23.38], [-7.19, 3.07, 25.11], [-5.37, 1.47, 25.53], [-5.41, 2.48, 26.27], [-7.07, 0.98, 26.78], [-3.58, 1.25, 7.36], [-3.58, 3.34, 7.74], [-1.79, 0.63, 8.62], [-1.79, 2.77, 9.1], [-1.79, 0.87, 10.81], [-1.79, 3.02, 11.29], [-3.58, 0.27, 12.21], [-3.58, 2.41, 12.68], [-3.58, 0.51, 14.39], [-3.58, 2.65, 14.86], [-3.58, 3.49, 15.79], [-1.79, 2.04, 16.25], [-1.79, 0.15, 17.96], [-1.79, 2.29, 18.43], [-1.79, 3.13, 19.36], [-3.58, 1.68, 19.82], [-1.79, 3.37, 21.53], [-3.58, 1.92, 22.0], [-3.58, 2.78, 22.9], [-1.8, 1.31, 23.37], [-3.6, 3.04, 25.09], [-1.82, 1.57, 25.52], [-1.83, 2.46, 26.39], [-3.6, 0.98, 26.81], [-5.37, 4.84, 7.36], [-5.37, -0.25, 7.74], [-3.58, 4.22, 8.62], [-3.58, -0.82, 9.1], [-3.58, 4.46, 10.81], [-3.59, -0.57, 11.29], [-5.37, 3.86, 12.21], [-5.37, -1.18, 12.68], [-5.37, 4.1, 14.39], [-5.37, -0.94, 14.86], [-5.37, -0.1, 15.79], [-3.58, 5.63, 16.25], [-3.58, 3.74, 17.96], [-3.58, -1.3, 18.43], [-3.58, -0.46, 19.36], [-5.37, -1.91, 19.82], [-3.58, -0.22, 21.53], [-5.37, -1.67, 22.0], [-5.37, -0.85, 22.94], [-3.57, 4.91, 23.41], [-5.32, -0.63, 25.11], [-3.58, 5.12, 25.63], [-3.5, -1.11, 26.44], [-5.32, 4.43, 27.0], [-0.0, 1.25, 7.36], [-0.0, 3.34, 7.74], [-7.16, 4.22, 8.62], [-7.16, -0.82, 9.1], [-7.17, -2.72, 10.81], [-7.17, -0.57, 11.29], [-8.95, -3.32, 12.21], [0.0, 2.41, 12.68], [-0.0, 0.51, 14.39], [-0.0, 2.65, 14.86], [-0.0, 3.49, 15.79], [-7.16, -1.55, 16.25], [-7.16, 3.74, 17.96], [-7.16, -1.3, 18.43], [-7.16, -0.46, 19.36], [-0.0, 1.68, 19.82], [-7.16, -0.22, 21.53], [0.0, 1.92, 22.0], [-8.94, -0.83, 22.92], [-7.16, -2.24, 23.42], [-0.01, 2.96, 25.11], [-7.19, -1.93, 25.71], [-7.14, -1.26, 26.76], [-0.32, 0.83, 27.0], [-1.79, 4.84, 7.36], [-1.79, -0.25, 7.74], [-8.95, 0.63, 8.62], [-8.95, 2.77, 9.1], [-0.0, 4.46, 10.81], [-0.0, 6.61, 11.29], [-1.79, 3.86, 12.21], [-1.79, 6.0, 12.68], [-1.79, 4.1, 14.39], [-1.79, 6.24, 14.86], [-1.79, -0.1, 15.79], [-0.0, 5.63, 16.25], [-0.0, 3.74, 17.96], [-8.95, 2.29, 18.43], [0.0, 6.72, 19.36], [-1.79, 5.27, 19.82], [-0.0, 6.96, 21.53], [-1.79, 5.51, 22.0], [-1.79, 6.34, 22.93], [-8.94, 1.3, 23.4], [-1.8, -0.56, 25.09], [-8.89, 1.44, 25.59], [-0.03, 6.06, 26.29], [-1.72, 4.5, 26.91], [-1.42, 4.36, 53.12], [-8.77, 2.56, 52.81], [-2.04, 4.36, 50.79], [-3.64, -1.03, 50.49], [-0.25, 4.35, 47.79], [-1.83, 6.15, 47.49], [-4.08, 4.36, 45.43], [-2.46, 6.15, 45.14], [-1.31, 4.38, 42.53], [-8.67, 2.58, 42.24], [-1.95, 4.39, 40.18], [-3.56, -0.99, 39.89], [-0.25, 4.35, 37.28], [-1.83, 6.15, 36.98], [-4.08, 4.36, 34.92], [-2.46, 6.15, 34.62], [-1.19, 4.33, 31.97], [-8.54, 2.57, 31.69], [-1.9, 4.39, 29.53], [-3.56, -1.02, 29.32], [-5.9, 0.77, 53.12], [-4.29, 2.56, 52.81], [-6.52, 0.77, 50.79], [-8.12, 2.56, 50.49], [-4.72, 0.76, 47.79], [-6.31, 2.56, 47.49], [-8.55, 0.77, 45.43], [-6.94, 2.56, 45.14], [-5.78, 0.79, 42.53], [-4.19, 2.58, 42.24], [-6.43, 0.8, 40.18], [-8.04, 2.6, 39.89], [-4.72, 0.76, 37.28], [-6.31, 2.56, 36.98], [-8.55, 0.77, 34.92], [-6.94, 2.56, 34.62], [-5.77, 0.76, 31.86], [-4.15, 2.56, 31.59], [-6.37, 0.77, 29.4], [-8.03, 2.59, 29.35], [-1.42, 0.77, 53.12], [-8.77, -1.03, 52.81], [-2.04, 0.77, 50.79], [-3.64, 2.56, 50.49], [-0.25, 0.76, 47.79], [-1.83, 2.56, 47.49], [-4.08, 0.77, 45.43], [-2.46, 2.56, 45.14], [-1.31, 0.79, 42.53], [-8.67, -1.01, 42.24], [-1.95, 0.8, 40.18], [-3.56, 2.6, 39.89], [-0.25, 0.76, 37.28], [-1.83, 2.56, 36.98], [-4.08, 0.77, 34.92], [-2.46, 2.56, 34.62], [-1.22, 0.81, 31.95], [-8.63, -1.02, 31.71], [-1.88, 0.74, 29.52], [-3.44, 2.57, 29.26], [-5.9, 4.36, 53.12], [-4.29, -1.03, 52.81], [-6.52, 4.36, 50.79], [-8.12, -1.03, 50.49], [-4.72, 4.35, 47.79], [-6.31, -1.03, 47.49], [-8.55, -2.82, 45.43], [-6.94, -1.03, 45.14], [-5.78, 4.38, 42.53], [-4.19, -1.01, 42.24], [-6.43, 4.39, 40.18], [-8.04, -0.99, 39.89], [-4.72, 4.35, 37.28], [-6.31, -1.03, 36.98], [-8.55, -2.82, 34.92], [-6.94, -1.03, 34.62], [-5.75, 4.38, 31.88], [-4.15, -1.01, 31.73], [-6.29, 4.34, 29.46], [-7.83, -1.07, 28.85]], "relaxed_positions_A": [[-7.16, 1.25, 7.36], [-7.16, 3.34, 7.74], [-5.37, 0.63, 8.62], [-5.37, 2.77, 9.1], [-5.37, 0.87, 10.81], [-5.38, 3.02, 11.29], [-7.16, 0.27, 12.21], [-7.16, 2.41, 12.68], [-7.16, 0.51, 14.39], [-7.16, 2.65, 14.86], [-7.16, 3.49, 15.79], [-5.37, 2.04, 16.25], [-5.37, 0.15, 17.96], [-5.37, 2.29, 18.43], [-5.37, 3.13, 19.36], [-7.16, 1.68, 19.82], [-5.37, 3.37, 21.53], [-7.16, 1.92, 22.0], [-7.17, 2.78, 22.92], [-5.38, 1.3, 23.37], [-7.19, 3.06, 25.11], [-5.37, 1.48, 25.53], [-5.4, 2.48, 26.28], [-7.05, 0.98, 26.8], [-3.58, 1.25, 7.36], [-3.58, 3.34, 7.74], [-1.79, 0.63, 8.62], [-1.79, 2.77, 9.1], [-1.79, 0.87, 10.81], [-1.79, 3.02, 11.29], [-3.58, 0.27, 12.21], [-3.58, 2.41, 12.68], [-3.58, 0.51, 14.39], [-3.58, 2.65, 14.86], [-3.58, 3.49, 15.79], [-1.79, 2.04, 16.25], [-1.79, 0.15, 17.96], [-1.79, 2.29, 18.43], [-1.79, 3.13, 19.36], [-3.58, 1.68, 19.82], [-1.79, 3.37, 21.53], [-3.58, 1.92, 22.0], [-3.58, 2.78, 22.91], [-1.8, 1.31, 23.38], [-3.58, 3.03, 25.07], [-1.82, 1.54, 25.54], [-1.82, 2.45, 26.4], [-3.62, 0.95, 26.82], [-5.37, 4.84, 7.36], [-5.37, -0.25, 7.74], [-3.58, 4.22, 8.62], [-3.58, -0.82, 9.1], [-3.58, 4.46, 10.81], [-3.59, -0.57, 11.29], [-5.37, 3.86, 12.21], [-5.37, -1.18, 12.68], [-5.37, 4.1, 14.39], [-5.37, -0.94, 14.86], [-5.37, -0.1, 15.79], [-3.58, 5.63, 16.25], [-3.58, 3.74, 17.96], [-3.58, -1.3, 18.43], [-3.58, -0.46, 19.36], [-5.37, -1.91, 19.82], [-3.58, -0.22, 21.53], [-5.37, -1.67, 22.0], [-5.37, -0.85, 22.94], [-3.57, 4.9, 23.4], [-5.32, -0.62, 25.1], [-3.56, 5.1, 25.6], [-3.53, -1.13, 26.42], [-5.29, 4.42, 27.03], [-0.0, 1.25, 7.36], [-0.0, 3.34, 7.74], [-7.16, 4.22, 8.62], [-7.16, -0.82, 9.1], [-7.17, -2.72, 10.81], [-7.17, -0.57, 11.29], [-8.95, -3.32, 12.21], [0.0, 2.41, 12.68], [0.0, 0.51, 14.39], [0.0, 2.65, 14.86], [0.0, 3.49, 15.79], [-7.16, -1.55, 16.25], [-7.16, 3.74, 17.96], [-7.16, -1.3, 18.43], [-7.16, -0.46, 19.36], [0.0, 1.68, 19.82], [-7.16, -0.22, 21.53], [0.0, 1.92, 22.0], [-8.94, -0.84, 22.93], [-7.16, -2.24, 23.44], [-0.02, 2.96, 25.12], [-7.18, -1.94, 25.72], [-7.14, -1.3, 26.79], [-0.37, 0.79, 27.08], [-1.79, 4.84, 7.36], [-1.79, -0.25, 7.74], [-8.95, 0.63, 8.62], [-8.95, 2.77, 9.1], [-0.0, 4.46, 10.81], [-0.0, 6.61, 11.29], [-1.79, 3.86, 12.21], [-1.79, 6.0, 12.68], [-1.79, 4.1, 14.39], [-1.79, 6.24, 14.86], [-1.79, -0.1, 15.79], [0.0, 5.63, 16.25], [0.0, 3.74, 17.96], [-8.95, 2.29, 18.43], [0.0, 6.72, 19.36], [-1.79, 5.27, 19.82], [0.0, 6.96, 21.53], [-1.79, 5.51, 22.0], [-1.79, 6.35, 22.93], [-8.94, 1.3, 23.41], [-1.8, -0.58, 25.08], [-8.88, 1.44, 25.62], [-0.04, 6.04, 26.34], [-1.73, 4.49, 26.96], [-1.47, 4.37, 53.08], [-8.82, 2.58, 52.77], [-2.09, 4.37, 50.75], [-3.69, -1.02, 50.45], [-0.3, 4.36, 47.75], [-1.89, 6.16, 47.45], [-4.13, 4.37, 45.39], [-2.51, 6.17, 45.09], [-1.36, 4.39, 42.49], [-8.72, 2.6, 42.2], [-2.0, 4.4, 40.14], [-3.61, -0.98, 39.84], [-0.3, 4.36, 37.24], [-1.89, 6.16, 36.94], [-4.13, 4.37, 34.88], [-2.51, 6.17, 34.58], [-1.18, 4.33, 32.0], [-8.55, 2.57, 31.73], [-1.91, 4.41, 29.56], [-3.57, -1.0, 29.39], [-5.95, 0.78, 53.08], [-4.35, 2.58, 52.77], [-6.57, 0.78, 50.75], [-8.17, 2.58, 50.45], [-4.78, 0.77, 47.75], [-6.36, 2.57, 47.45], [-8.61, 0.78, 45.39], [-6.99, 2.58, 45.09], [-5.84, 0.8, 42.49], [-4.24, 2.6, 42.2], [-6.48, 0.81, 40.14], [-8.09, 2.61, 39.84], [-4.78, 0.77, 37.24], [-6.36, 2.57, 36.94], [-8.61, 0.78, 34.88], [-6.99, 2.58, 34.58], [-5.79, 0.76, 31.86], [-4.17, 2.56, 31.6], [-6.39, 0.79, 29.39], [-8.02, 2.61, 29.39], [-1.47, 0.78, 53.08], [-8.82, -1.01, 52.77], [-2.09, 0.78, 50.75], [-3.69, 2.58, 50.45], [-0.3, 0.77, 47.75], [-1.89, 2.57, 47.45], [-4.13, 0.78, 45.39], [-2.51, 2.58, 45.09], [-1.36, 0.8, 42.49], [-8.72, -0.99, 42.2], [-2.0, 0.81, 40.14], [-3.61, 2.61, 39.84], [-0.3, 0.77, 37.24], [-1.89, 2.57, 36.94], [-4.13, 0.78, 34.88], [-2.51, 2.58, 34.58], [-1.2, 0.82, 31.98], [-8.61, -1.02, 31.7], [-1.89, 0.75, 29.57], [-3.43, 2.58, 29.28], [-5.95, 4.37, 53.08], [-4.35, -1.01, 52.77], [-6.57, 4.37, 50.75], [-8.17, -1.02, 50.45], [-4.78, 4.36, 47.75], [-6.36, -1.02, 47.45], [-8.61, -2.81, 45.39], [-6.99, -1.01, 45.09], [-5.84, 4.39, 42.49], [-4.24, -0.99, 42.2], [-6.48, 4.4, 40.14], [-8.09, -0.98, 39.84], [-4.78, 4.36, 37.24], [-6.36, -1.02, 36.94], [-8.61, -2.81, 34.88], [-6.99, -1.01, 34.58], [-5.76, 4.38, 31.9], [-4.16, -1.0, 31.75], [-6.29, 4.34, 29.49], [-7.82, -1.08, 28.85]], "largest_force_eV_per_A": 0.022}, "run_times": ["structure search with the learned potential PET-MAD and D3 (200 atoms): 639 s on 16 vCPUs (AMD EPYC).", "r²SCAN+rVV10 potentials and edges of a bulk crystal in our DFT code, 2 runs (4 to 8 atoms): 5 to 6 s each on 16 vCPUs (AMD EPYC, Intel Xeon).", "HSE06 band edges of a bulk crystal in our DFT code, 2 runs (4 to 8 atoms): 4 to 6 s each on 16 vCPUs (AMD EPYC).", "r²SCAN+rVV10 relaxation of a slab in our DFT code, 3 runs (80 to 200 atoms): 89 to 814 s each on 16 vCPUs (Intel Xeon).", "r²SCAN+rVV10 single point of a slab in our DFT code, 3 runs (80 to 200 atoms): 28 to 739 s each on 16 vCPUs (AMD EPYC, Intel Xeon)."]}